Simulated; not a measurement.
{"material": "R-3m Sr₂NI(0001) on C2/c LaNbO₄(22-1)", "family": "junctions of semiconductors and insulators", "design": {"substrate": "LaNbO4", "film": "Sr2NI", "fit": 1}, "method": "One abrupt interface between two stoichiometric slabs in vacuum, at 0 K, with the film strained to the substrate. Indices are on the axes of each space group's standard setting. Each crystal was relaxed beforehand in r²SCAN+rVV10 in VASP. The learned potential PET-MAD ranked its faces and endings, and with D3 chose the arrangement, and but for magnetic metals and some other magnets set the film's thinning and inner displacements and each slab's far face, which DFT holds as they are. r²SCAN+rVV10 in our DFT code (PAW, 480 eV, dipole correction) relaxed up to 6 Å on each side of the interface, and the same atoms of each slab alone, for up to three pairs of endings. The values are those of the pair with the highest work of separation less the cost of its two cuts, which is the potential's less what the bare slabs gain in DFT. Band edges are those of the unstrained bulk crystals in HSE06, plus any spin–orbit shift from r²SCAN in VASP, lined up by the atoms' potentials in each slab's middle, and followed to the interface along any field there.", "check_against_measurements": {"summary": "The valence offsets were compared with published measurements on 103 pairs, whatever face was measured, and the conduction offsets on 40, many of them derived from measured gaps. They were 0.91 and 0.93 eV off (root mean square). Half of the valence offsets were within 0.38 eV, but 19 missed by over 1 eV, and the worst by 3.9 eV. Sorted afterwards, those with a face that is said to be made neutral by a partly filled plane, or with a warning of a field, did no better than predicting no change, and those with a gap of over 6 eV were about 1.2 eV off. The work and the dipole are unchecked. About a fifth of the library was added after this comparison: most of its magnets, ordered alloys and semimetals, every crystal of over 24 atoms, and those with Pr, Nd or a noble gas.", "properties": {"valence offset": {"bar": "missed, with a mean error in a change of 0.92 eV, against a bar of 0.35 and 1.76 for predicting no change", "least_change_taken_as_resolved": "0.95 eV"}, "conduction offset": {"bar": "missed, with a mean error in a change of 0.70 eV, against a bar of 0.35 and 1.42 for predicting no change", "least_change_taken_as_resolved": "0.95 eV"}}}, "known_limit": "Our DFT code often warns that a k-mesh, which is shifted off Γ, lacks the crystal's symmetry. For 107 bulk crystals with that warning, the HSE06 gaps were within 0.1 eV of VASP's. Its effect on the slabs is untested.", "warnings": ["Nothing tests how far the two crystals would react in time, or whether this interface could be grown. Other faces, endings or oxygen contents can give very different values."], "caution": "Some of these results are doubtful; see the notes after them.", "substrate": {"formula": "LaNbO4", "space_group": "C2/c", "lattice_lengths_A": [7.321, 11.467, 5.193], "face": "(22-1)", "cells_in_the_ending": 1, "outer_planes_before_relaxing": "O, O₃ at 1.1 Å, La₂Nb₂ at 1.7 Å, O₃ at 2.3 Å (the cut goes through a plane of O₂, and leaves it partly filled, with O)", "on_the_relaxed_bare_face": "each element's outermost atom lies at a depth of 0.0 Å for O, 1.6 Å for Nb and 1.7 Å for La", "hse06_gap_eV": 5.26, "r2scan_rvv10_gap_without_spin_orbit_coupling_eV": 4.21, "spin_orbit_coupling_included": true, "bare_ionisation_energy_eV": 7.67, "bare_electron_affinity_eV": 2.41}, "film": {"formula": "Sr2NI", "space_group": "R-3m", "lattice_lengths_A": [4.003, 4.003, 23.135], "face": "(0001)", "cells_in_the_ending": 2, "outer_planes_before_relaxing": "I, Sr₂ at 2.5 Å", "on_the_relaxed_bare_face": "each element's outermost atom lies at a depth of 0.0 Å for I, 2.4 Å for Sr and 3.7 Å for N", "note": "The lattice lengths are the unstrained crystal's, and the bare levels the strained film's.", "hse06_gap_eV": 2.8, "r2scan_rvv10_gap_without_spin_orbit_coupling_eV": 2.2, "spin_orbit_coupling_included": true, "bare_ionisation_energy_eV": 5.91, "bare_electron_affinity_eV": 3.11}, "fit": "4 cells of Sr₂NI(0001) on 1 of LaNbO₄(22-1), with [1-100] along [1-10], in 53.6 Å² and 120 atoms; the film is strained by +0.1% and −3.5% in the plane and +1.0% along its normal", "values": {"valence_offset_eV": 1.24, "conduction_offset_eV": -1.22, "work_of_separation_J_per_m2": 0.31, "shortest_distance_across_A": 3.35, "interface_dipole_eV": -0.53, "alignment": "straddling (type I), with the lower conduction edge in Sr₂NI and the higher valence edge in Sr₂NI"}, "standard_errors": {}, "definitions": {"valence_offset_eV": "The film's valence edge less the substrate's.", "conduction_offset_eV": "The film's conduction edge less the substrate's.", "work_of_separation_J_per_m2": "The energy to part the interface into two relaxed slabs, with the film still strained.", "shortest_distance_across_A": "The shortest distance between an atom of the substrate and one of the film.", "interface_dipole_eV": "How far joining raises the film's levels against the substrate's, from where a common vacuum level puts them."}, "search": ["the learned potential PET-MAD, with D3's dispersion, relaxed 32 placings, and has a work of separation of 0.31 J/m² for this one", "LaNbO₄ ends, before relaxing and in one cell of its face, in O, O₃ at 1.1 Å, La₂Nb₂ at 1.7 Å, O₃ at 2.3 Å (the cut goes through a plane of O₂, and leaves it partly filled, with O)", "Sr₂NI(0001) is made neutral by a partly filled outer plane, and ends, before relaxing and in 2 cells of its face, in I, Sr₂ at 2.5 Å"], "other_endings": [], "bonding": "shortest distance across 3.35 Å (I–O, the film's atom first); contacts within 1.17 times their covalent radii and 0.7 Å of both atoms' shortest: I–Nb 1.9 per nm² at 3.42 Å, I–La 1.9 per nm² at 3.44 Å", "structure": {"cell_A": [[6.802, 0.0, 0.0], [-0.288, 7.874, 0.0], [0.0, 0.0, 57.6]], "symbols": "O O O O Nb La La Nb O O O O O O O O Nb La La Nb O O O O O O O O Nb La La Nb O O O O O O O O Nb La La Nb O O O O O O O O Nb La La Nb O O O O O O O O Nb La La Nb O O O O I Sr Sr N N Sr Sr I I Sr Sr N N Sr Sr I I Sr Sr N N Sr Sr I I Sr Sr N N Sr Sr I I Sr Sr N N Sr Sr I I Sr Sr N N Sr Sr I", "substrate_atoms": 72, "positions_from_the_learned_potential_A": [[1.87, 7.77, 7.21], [0.3, 2.49, 8.12], [4.85, 0.4, 8.29], [4.54, 3.75, 8.44], [5.47, 2.11, 8.82], [2.17, 3.86, 8.9], [5.45, 6.08, 8.94], [2.24, 7.87, 8.9], [3.09, 6.15, 9.3], [2.92, 1.81, 9.58], [0.5, 7.46, 9.6], [0.18, 4.46, 10.2], [5.69, 1.82, 10.64], [5.03, 6.43, 11.18], [2.73, 4.32, 11.23], [2.5, 7.76, 11.56], [3.3, 6.07, 11.81], [0.31, 0.21, 11.9], [3.7, 2.14, 11.99], [0.37, 4.14, 12.03], [1.19, 2.46, 12.41], [0.95, 5.86, 12.61], [5.45, 3.86, 12.63], [5.13, 0.62, 13.33], [3.54, 5.84, 13.63], [3.21, 2.64, 14.32], [0.92, 0.58, 14.33], [0.65, 4.03, 14.56], [1.48, 2.33, 14.88], [4.97, 4.3, 14.99], [1.59, 6.27, 15.05], [5.37, 0.37, 15.15], [5.9, 6.55, 15.47], [5.92, 2.12, 15.7], [3.63, 0.06, 15.72], [3.02, 4.73, 16.41], [1.71, 2.08, 16.71], [1.1, 6.76, 17.4], [5.61, 4.69, 17.41], [5.63, 0.27, 17.64], [6.17, 6.44, 17.96], [3.14, 0.54, 18.07], [6.56, 2.51, 18.13], [3.25, 4.49, 18.23], [4.07, 2.79, 18.56], [3.81, 6.24, 18.78], [1.52, 4.17, 18.8], [1.19, 0.97, 19.49], [6.4, 6.2, 19.79], [6.08, 2.96, 20.48], [3.79, 0.95, 20.49], [3.53, 4.37, 20.68], [4.34, 2.68, 21.07], [1.03, 4.66, 21.13], [4.42, 6.61, 21.22], [1.45, 0.73, 21.3], [1.95, 6.91, 21.53], [2.02, 2.49, 21.85], [6.52, 0.38, 21.9], [5.81, 4.99, 22.47], [4.54, 2.36, 22.9], [3.95, 7.22, 23.53], [1.89, 5.01, 23.53], [1.71, 0.68, 23.8], [2.22, 6.82, 24.25], [6.1, 0.75, 24.15], [2.59, 2.96, 24.23], [6.08, 4.71, 24.29], [0.19, 3.04, 24.44], [-0.04, 6.45, 24.7], [4.47, 4.33, 25.04], [2.61, 6.9, 25.96], [0.41, 0.83, 50.39], [2.62, 0.77, 47.95], [6.05, 2.74, 48.01], [1.47, 2.75, 46.62], [4.9, 0.78, 46.65], [3.73, 2.76, 45.32], [0.37, 0.79, 45.3], [5.99, 2.72, 42.77], [2.66, 0.75, 42.77], [1.46, 2.71, 40.21], [4.93, 0.74, 40.21], [0.4, 0.75, 38.87], [3.73, 2.72, 38.87], [2.66, 0.76, 37.54], [5.99, 2.73, 37.54], [4.93, 0.75, 34.98], [1.46, 2.72, 34.98], [0.41, 0.7, 32.46], [3.73, 2.69, 32.45], [5.83, 6.61, 31.11], [2.67, 0.72, 31.11], [1.3, 6.65, 29.74], [4.93, 0.71, 29.84], [0.25, 0.72, 27.43], [0.27, 4.76, 50.39], [2.47, 4.71, 47.95], [5.9, 6.68, 48.01], [1.32, 6.69, 46.62], [4.76, 4.72, 46.65], [3.59, 6.69, 45.32], [0.23, 4.73, 45.3], [5.85, 6.65, 42.77], [2.52, 4.69, 42.77], [1.32, 6.64, 40.21], [4.79, 4.67, 40.21], [0.25, 4.69, 38.87], [3.58, 6.65, 38.87], [2.51, 4.69, 37.54], [5.84, 6.66, 37.54], [4.79, 4.69, 34.98], [1.31, 6.65, 34.98], [0.26, 4.65, 32.44], [3.58, 6.6, 32.44], [5.96, 2.69, 31.13], [2.55, 4.66, 31.1], [1.41, 2.68, 29.82], [4.83, 4.66, 29.76], [0.44, 4.58, 27.44]], "relaxed_positions_A": [[1.87, 7.77, 7.21], [0.3, 2.49, 8.12], [4.85, 0.4, 8.29], [4.54, 3.75, 8.44], [5.47, 2.11, 8.82], [2.17, 3.86, 8.9], [5.45, 6.08, 8.94], [2.24, 7.87, 8.9], [3.09, 6.15, 9.3], [2.92, 1.81, 9.58], [0.5, 7.46, 9.6], [0.18, 4.46, 10.2], [5.69, 1.82, 10.64], [5.03, 6.43, 11.18], [2.73, 4.32, 11.23], [2.5, 7.76, 11.56], [3.3, 6.07, 11.81], [0.31, 0.21, 11.9], [3.7, 2.14, 11.99], [0.37, 4.14, 12.03], [1.19, 2.46, 12.41], [0.95, 5.86, 12.61], [5.45, 3.86, 12.63], [5.13, 0.62, 13.33], [3.54, 5.84, 13.63], [3.21, 2.64, 14.32], [0.92, 0.58, 14.33], [0.65, 4.03, 14.56], [1.48, 2.33, 14.88], [4.97, 4.3, 14.99], [1.59, 6.27, 15.05], [5.37, 0.37, 15.15], [5.9, 6.55, 15.47], [5.92, 2.12, 15.7], [3.63, 0.06, 15.72], [3.02, 4.73, 16.41], [1.71, 2.08, 16.71], [1.1, 6.76, 17.4], [5.61, 4.69, 17.41], [5.63, 0.27, 17.64], [6.17, 6.44, 17.96], [3.14, 0.54, 18.07], [6.56, 2.51, 18.13], [3.25, 4.49, 18.23], [4.07, 2.79, 18.56], [3.81, 6.24, 18.78], [1.52, 4.17, 18.8], [1.19, 0.97, 19.49], [6.4, 6.2, 19.79], [6.09, 2.95, 20.49], [3.78, 0.95, 20.51], [3.54, 4.36, 20.7], [4.36, 2.68, 21.08], [1.04, 4.66, 21.14], [4.43, 6.61, 21.23], [1.47, 0.73, 21.29], [1.96, 6.9, 21.53], [2.02, 2.49, 21.87], [6.53, 0.38, 21.9], [5.81, 4.98, 22.49], [4.56, 2.37, 22.91], [3.96, 7.21, 23.57], [1.87, 5.01, 23.55], [1.72, 0.66, 23.83], [2.22, 6.81, 24.29], [6.12, 0.74, 24.16], [2.6, 2.95, 24.21], [6.08, 4.71, 24.3], [0.19, 3.04, 24.52], [-0.04, 6.43, 24.75], [4.46, 4.33, 25.06], [2.6, 6.89, 26.0], [0.41, 0.85, 50.5], [2.61, 0.79, 48.05], [6.04, 2.76, 48.11], [1.46, 2.77, 46.72], [4.89, 0.8, 46.75], [3.72, 2.78, 45.43], [0.37, 0.81, 45.41], [5.99, 2.74, 42.87], [2.66, 0.77, 42.87], [1.46, 2.73, 40.31], [4.93, 0.76, 40.31], [0.39, 0.77, 38.98], [3.72, 2.74, 38.98], [2.65, 0.78, 37.65], [5.98, 2.75, 37.65], [4.92, 0.77, 35.08], [1.45, 2.74, 35.08], [0.4, 0.71, 32.54], [3.72, 2.71, 32.53], [5.83, 6.63, 31.2], [2.66, 0.73, 31.2], [1.29, 6.67, 29.82], [4.94, 0.73, 29.93], [0.22, 0.72, 27.48], [0.26, 4.79, 50.5], [2.47, 4.73, 48.05], [5.9, 6.7, 48.11], [1.32, 6.71, 46.72], [4.75, 4.74, 46.75], [3.58, 6.71, 45.43], [0.22, 4.75, 45.41], [5.84, 6.68, 42.87], [2.51, 4.71, 42.87], [1.31, 6.66, 40.31], [4.78, 4.7, 40.31], [0.25, 4.71, 38.98], [3.58, 6.67, 38.98], [2.51, 4.72, 37.65], [5.84, 6.68, 37.65], [4.78, 4.71, 35.08], [1.31, 6.68, 35.08], [0.26, 4.67, 32.52], [3.57, 6.62, 32.52], [5.97, 2.7, 31.22], [2.54, 4.67, 31.2], [1.4, 2.7, 29.89], [4.82, 4.68, 29.85], [0.42, 4.6, 27.52]], "largest_force_eV_per_A": 0.052}, "notes_on_the_results": {"warnings": ["LaNbO₄'s bare levels, and so the dipole, are those of its partly filled plane, and may be far from a real surface's. So may the line-up, where the crystals hardly bond.", "Sr₂NI's bare levels, and so the dipole, are those of its partly filled plane, and may be far from a real surface's. So may the line-up, where the crystals hardly bond."]}, "run_times": ["structure search with the learned potential PET-MAD and D3 (120 atoms): 231 s on 16 vCPUs (AMD EPYC).", "r²SCAN+rVV10 potentials and edges of a bulk crystal in our DFT code, 2 runs (4 to 12 atoms): 5 to 7 s each on 16 vCPUs (AMD EPYC).", "HSE06 band edges of a bulk crystal in our DFT code, 2 runs (4 to 12 atoms): 7 to 18 s each on 16 vCPUs (AMD EPYC, Intel Xeon).", "r²SCAN+rVV10 relaxation of a slab in our DFT code, 3 runs (48 to 120 atoms): 22 to 733 s each on 16 vCPUs (AMD EPYC, Intel Xeon).", "r²SCAN+rVV10 single point of a slab in our DFT code, 3 runs (48 to 120 atoms): 50 to 280 s each on 16 vCPUs (Intel Xeon)."]}